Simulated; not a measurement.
{"subject": "Diffusion of Cu along the Σ11 (113)[1-10] symmetric tilt boundary of Rh (fcc)", "series": ["Solutes and the host's own atoms diffusing along the Σ11 (113)[1-10] symmetric tilt boundary of Rh (fcc), in which the moving element changes", "Diffusion of Cu along grain boundaries of Rh (fcc), in which the boundary changes", "Diffusion of Cu along the Σ11 (113)[1-10] symmetric tilt boundary of metals, in which the host changes"], "method": "Plane-wave PAW r²SCAN, at a cutoff of 450 eV, with no spin–orbit coupling, zero-point energy, tunnelling or entropy. The periodic cell has 168 sites and one defect, 8.9 Å from its images. Its size is fixed, as are the atoms at its second boundary, 13.9 Å away. The perfect crystal's cell has 108 sites, and meshes that are about as dense. A learned potential proposed the defect's forms and the hops between them, some of several atoms at once, within about 4.5 Å of the boundary. An optimiser of ours then relaxed on r²SCAN's forces the forms that might be lowest, and the forms and saddles of the lowest routes, aiming at 0.03 eV/Å, on 5 k-points and with a Gaussian smearing of 0.25 eV. Those runs had no spin. Hops in which atoms pass from site to site in a ring round the cell were left out. Each relaxed hop was traced from end to end, in steps that move no atom by more than about 1 Å, so a short one may have no points but its ends and its top. No frequencies were calculated. Each energy is a single point on 24 k-points, with a search for lower electronic states, extrapolated from a smearing of 0.15 eV. There the program solves a few k-points and interpolates to the rest, and the search's trials take a coarser mesh. The other methods are such single points on r²SCAN's deciding structures, on 24 k-points, scaled to their own volume of Rh: PBEsol (360 eV, lengths × 0.9943) and RPBE (360 eV, lengths × 1.0142). Lengths, charges and moments are r²SCAN's. A route is a chain of hops that carries Cu on without end, at least partly along the named direction, and its migration barrier is its highest point over that defect's lowest form. A guest and its vacancy or extra atom travel together, within about half the cell's width, so routes on which they part are left out. Each activation energy counts from the lowest state in its own cell, so where the boundary binds the mover it can have a higher one than the crystal and still carry more. An activation energy adds the cost of forming that defect from the lowest state of Cu in the same cell, with the host's atoms taken from or given to the perfect crystal.", "known_errors": "In random cases without a gap, a second search, twice as hard and on another potential, changed the easiest direction's value by 0.03 eV on average (2% of the mean value), and by over 0.1 eV in 4 of 32, and the other direction's by 0.02 eV on average (1% of the mean value), and by over 0.1 eV in 3 of 32. In tests, mostly of metals' grain boundaries, a new search in a cell of about twice the area changed the easiest direction's value by 0.15 eV on average (8% of the mean value), and by over 0.1 eV in 7 of 12, and the other direction's by 0.13 eV on average (6% of the mean value), and by over 0.1 eV in 3 of 11. One ordered boundary or interface at 0 K isn't a real one, which is more disordered and has many routes.", "lab_check": "This sort missed its lab check, of activation energies in metals. Differences between guests in one metal were off by 0.41 eV, or 148% of their measured size. Differences between metals' self-diffusion were off by 0.50 eV, or 54% of their measured size. Most guests' measurements are of the triple product, which includes segregation, and were compared with the route's top over the guest in the perfect crystal. The median of three of our higher-energy boundaries stood for a polycrystal. Each was taken in its easiest direction, though a real polycrystal needs the harder ones too.", "clean_boundary": {"method": "r²SCAN", "crystal": "fcc", "sigma": 11, "disorientation_deg": 50.48, "energy_J_m2": 0.515, "excess_volume_A": 0.12, "work_of_separation_J_m2": 4.86, "roomiest_hole_radius_A": 2.05, "roomiest_hole_radius_in_the_bulk_A": 1.9, "repeat_in_coincidence_cells": 1, "found_by": "A search of 3,020 trials on interatomic potentials, ranked by the learned PET-MAD, varied the grains' slide, the boundary's number of atoms and its repeat, at the crystal's composition. r²SCAN relaxed the lowest candidates, and this is the lowest of those that ended soundly, or the simplest that ties with it."}, "in_the_perfect_crystal": [{"defect": "Cu on a site", "searched": {"PET-MAD": {"starts": 5, "forms": 1}, "r²SCAN": {"forms": 1}}, "forms": [{"form": "A", "Cu": {"neighbours_A": {"Rh": [2.68, 2.68, 2.68, 2.68, 2.68, 2.68, 2.68, 2.68, 2.68, 2.68, 2.68, 2.68]}, "next_atom_beyond_those_A": 3.79, "Voronoi_volume_A3": 13.6, "from_the_nearest_Rh_site_A": 0.0, "Bader_charge_e": 0.24}, "over_the_lowest_form_eV": {"r²SCAN": 0.0}}], "lowest_form_over_the_lowest_state_of_Cu_here_eV": {"r²SCAN": 0.0, "PBEsol": 0.0, "RPBE": 0.0}}, {"defect": "Cu in place of Rh, with one Rh vacancy", "searched": {"PET-MAD": {"starts": 20, "forms": 4, "paths": 6}, "r²SCAN": {"forms": 4, "paths": 2}}, "forms": [{"form": "A", "Cu": {"neighbours_A": {"Rh": [2.67, 2.67, 2.68, 2.68, 2.68, 2.68, 2.68, 2.68, 2.69, 2.69, 2.7, 2.7]}, "next_atom_beyond_those_A": 3.79, "Voronoi_volume_A3": 13.6, "from_the_nearest_Rh_site_A": 0.01, "Bader_charge_e": 0.23}, "emptiest_Rh_site_before_it_was_emptied": {"neighbours_A": {"Rh": [2.69, 2.69, 2.69, 2.69, 2.69, 2.69, 2.69, 2.69, 2.69, 2.69, 2.69, 2.69]}, "next_atom_beyond_those_A": 3.8, "Voronoi_volume_A3": 13.7}, "nearest_atom_to_that_site_now_A": 2.64, "Cu_to_that_A": 4.65, "over_the_lowest_form_eV": {"r²SCAN": 0.0}}, {"form": "B", "Cu": {"neighbours_A": {"Rh": [2.67, 2.67, 2.68, 2.68, 2.68, 2.68, 2.68, 2.68, 2.68, 2.68, 2.7, 2.72]}, "next_atom_beyond_those_A": 3.79, "Voronoi_volume_A3": 13.7, "from_the_nearest_Rh_site_A": 0.01, "Bader_charge_e": 0.25}, "emptiest_Rh_site_before_it_was_emptied": {"neighbours_A": {"Rh": [2.69, 2.69, 2.69, 2.69, 2.69, 2.69, 2.69, 2.69, 2.69, 2.69, 2.69, 2.69]}, "next_atom_beyond_those_A": 3.8, "Voronoi_volume_A3": 13.7}, "nearest_atom_to_that_site_now_A": 2.64, "Cu_to_that_A": 5.37, "over_the_lowest_form_eV": {"r²SCAN": 0.02}}, {"form": "C", "Cu": {"neighbours_A": {"Rh": [2.64, 2.64, 2.64, 2.64, 2.67, 2.67, 2.7, 2.7, 2.7, 2.7, 2.73]}, "next_atom_beyond_those_A": 3.72, "Voronoi_volume_A3": 14.6, "from_the_nearest_Rh_site_A": 0.05, "Bader_charge_e": 0.23}, "emptiest_Rh_site_before_it_was_emptied": {"neighbours_A": {"Rh": [2.69, 2.69, 2.69, 2.69, 2.69, 2.69, 2.69, 2.69, 2.69, 2.69, 2.69, 2.69]}, "next_atom_beyond_those_A": 3.8, "Voronoi_volume_A3": 13.7}, "nearest_atom_to_that_site_now_A": 2.64, "Cu_to_that_A": 2.64, "over_the_lowest_form_eV": {"r²SCAN": 0.03}}, {"form": "D", "Cu": {"neighbours_A": {"Rh": [2.67, 2.67, 2.67, 2.67, 2.68, 2.68, 2.68, 2.68, 2.69, 2.69, 2.69, 2.69]}, "next_atom_beyond_those_A": 3.78, "Voronoi_volume_A3": 13.6, "from_the_nearest_Rh_site_A": 0.01, "Bader_charge_e": 0.23}, "emptiest_Rh_site_before_it_was_emptied": {"neighbours_A": {"Rh": [2.69, 2.69, 2.69, 2.69, 2.69, 2.69, 2.69, 2.69, 2.69, 2.69, 2.69, 2.69]}, "next_atom_beyond_those_A": 3.8, "Voronoi_volume_A3": 13.7}, "nearest_atom_to_that_site_now_A": 2.64, "Cu_to_that_A": 3.79, "over_the_lowest_form_eV": {"r²SCAN": 0.09}}], "lowest_form_over_the_lowest_state_of_Cu_here_eV": {"r²SCAN": 1.79, "PBEsol": 2.02, "RPBE": 1.67}, "main_hops": [{"hop": 1, "between_forms": ["C", "C"], "atoms_that_move_A": [["Cu", 2.58]], "Cu_at_the_top": {"neighbours_A": {"Rh": [2.41, 2.41, 2.41, 2.42]}, "next_atom_beyond_those_A": 2.93, "Voronoi_volume_A3": 16.9, "Bader_charge_e": 0.28}, "top_over_its_two_ends_eV": {"r²SCAN": [0.89, 0.89]}, "top_over_the_lowest_form_eV": {"r²SCAN": 0.92}}, {"hop": 2, "between_forms": ["C", "C"], "atoms_that_move_A": [["Rh", 2.62]], "Rh_at_the_top": {"neighbours_A": {"Cu": [2.42], "Rh": [2.43, 2.47, 2.5, 2.83, 2.83, 2.99, 2.99]}, "next_atom_beyond_those_A": 3.45, "Voronoi_volume_A3": 17.1, "Bader_charge_e": 0.04}, "top_over_its_two_ends_eV": {"r²SCAN": [1.63, 1.63]}, "top_over_the_lowest_form_eV": {"r²SCAN": 1.65}}], "lowest_route_in_any_direction": {"hops_in_a_repeat": 4, "repeat_A": 2.69, "highest_hop": 2, "migration_barrier_eV": {"r²SCAN": 1.65, "PBEsol": 1.76, "RPBE": 1.54}}}, {"defect": "Cu as an interstitial, or on a site beside an interstitial Rh atom", "not_calculated": "The learned potential put this defect's forms, and any routes that it found, over 1 eV above another's."}], "at_the_boundary": [{"defect": "Cu on a site", "searched": {"PET-MAD": {"starts": 20, "forms": 4}, "r²SCAN": {"forms": 4}}, "forms": [{"form": "A", "Cu": {"height_A": 1.27, "neighbours_A": {"Rh": [2.51, 2.64, 2.64, 2.65, 2.65, 2.65, 2.68, 2.68, 2.73, 2.73, 2.75]}, "next_atom_beyond_those_A": 3.69, "Voronoi_volume_A3": 13.9, "from_the_nearest_Rh_site_A": 0.01, "Bader_charge_e": 0.23}, "over_the_lowest_form_eV": {"r²SCAN": 0.0}}, {"form": "B", "Cu": {"height_A": 0.0, "neighbours_A": {"Rh": [2.69, 2.69, 2.71, 2.71, 2.71, 2.71, 2.72, 2.72, 2.75, 2.75, 2.75, 2.75]}, "next_atom_beyond_those_A": 3.82, "Voronoi_volume_A3": 14.4, "from_the_nearest_Rh_site_A": 0.01, "Bader_charge_e": 0.23}, "over_the_lowest_form_eV": {"r²SCAN": 0.05}}, {"form": "C", "Cu": {"height_A": 3.53, "neighbours_A": {"Rh": [2.64, 2.64, 2.66, 2.66, 2.66, 2.67, 2.67, 2.68, 2.69, 2.7, 2.7, 2.71]}, "next_atom_beyond_those_A": 3.76, "Voronoi_volume_A3": 13.5, "from_the_nearest_Rh_site_A": 0.03, "Bader_charge_e": 0.24}, "over_the_lowest_form_eV": {"r²SCAN": 0.08}}], "lowest_form_over_the_lowest_state_of_Cu_here_eV": {"r²SCAN": 0.0, "PBEsol": 0.0, "RPBE": 0.0}}, {"defect": "Cu in place of Rh, with one Rh vacancy", "searched": {"PET-MAD": {"starts": 103, "forms": 76, "paths": 264}, "r²SCAN": {"forms": 18, "paths": 10, "further_tops_looked_at": 5}}, "forms": [{"form": "A", "Cu": {"height_A": 1.09, "neighbours_A": {"Rh": [2.66, 2.66, 2.67, 2.67, 2.67, 2.68, 2.68, 2.72, 2.77, 2.77]}, "next_atom_beyond_those_A": 3.54, "Voronoi_volume_A3": 16.3, "from_the_nearest_Rh_site_A": 0.18, "Bader_charge_e": 0.26}, "emptiest_Rh_site_before_it_was_emptied": {"height_A": 1.27, "neighbours_A": {"Rh": [2.53, 2.65, 2.65, 2.65, 2.65, 2.66, 2.69, 2.69, 2.74, 2.74, 2.74]}, "next_atom_beyond_those_A": 3.69, "Voronoi_volume_A3": 14.1}, "nearest_atom_to_that_site_now_A": 2.35, "Cu_to_that_A": 2.35, "over_the_lowest_form_eV": {"r²SCAN": 0.0}}, {"form": "B", "Cu": {"height_A": 1.28, "neighbours_A": {"Rh": [2.49, 2.59, 2.61, 2.63, 2.65, 2.67, 2.7, 2.73, 2.74, 2.76]}, "next_atom_beyond_those_A": 3.56, "Voronoi_volume_A3": 15.1, "from_the_nearest_Rh_site_A": 0.06, "Bader_charge_e": 0.23}, "emptiest_Rh_site_before_it_was_emptied": {"height_A": 1.27, "neighbours_A": {"Rh": [2.53, 2.65, 2.65, 2.65, 2.65, 2.66, 2.69, 2.69, 2.74, 2.74, 2.74]}, "next_atom_beyond_those_A": 3.69, "Voronoi_volume_A3": 14.1}, "nearest_atom_to_that_site_now_A": 2.39, "Cu_to_that_A": 2.63, "over_the_lowest_form_eV": {"r²SCAN": 0.01}}, {"form": "C", "Cu": {"height_A": 1.26, "neighbours_A": {"Rh": [2.5, 2.62, 2.64, 2.64, 2.65, 2.65, 2.67, 2.68, 2.72, 2.73, 2.74]}, "next_atom_beyond_those_A": 3.68, "Voronoi_volume_A3": 13.8, "from_the_nearest_Rh_site_A": 0.01, "Bader_charge_e": 0.22}, "emptiest_Rh_site_before_it_was_emptied": {"height_A": 1.27, "neighbours_A": {"Rh": [2.53, 2.65, 2.65, 2.65, 2.65, 2.66, 2.69, 2.69, 2.74, 2.74, 2.74]}, "next_atom_beyond_those_A": 3.69, "Voronoi_volume_A3": 14.1}, "nearest_atom_to_that_site_now_A": 2.38, "Cu_to_that_A": 3.69, "over_the_lowest_form_eV": {"r²SCAN": 0.03}}, {"form": "D", "Cu": {"height_A": 0.0, "neighbours_A": {"Rh": [2.69, 2.7, 2.7, 2.7, 2.7, 2.71, 2.72, 2.72, 2.74, 2.74, 2.75, 2.77]}, "next_atom_beyond_those_A": 3.81, "Voronoi_volume_A3": 14.5, "from_the_nearest_Rh_site_A": 0.01, "Bader_charge_e": 0.23}, "emptiest_Rh_site_before_it_was_emptied": {"height_A": 1.27, "neighbours_A": {"Rh": [2.53, 2.65, 2.65, 2.65, 2.65, 2.66, 2.69, 2.69, 2.74, 2.74, 2.74]}, "next_atom_beyond_those_A": 3.69, "Voronoi_volume_A3": 14.1}, "nearest_atom_to_that_site_now_A": 2.39, "Cu_to_that_A": 4.69, "over_the_lowest_form_eV": {"r²SCAN": 0.05}}, {"form": "E", "Cu": {"height_A": 0.02, "neighbours_A": {"Rh": [2.67, 2.68, 2.68, 2.69, 2.69, 2.69, 2.72, 2.72, 2.73, 2.74, 2.75]}, "next_atom_beyond_those_A": 3.8, "Voronoi_volume_A3": 15.0, "from_the_nearest_Rh_site_A": 0.03, "Bader_charge_e": 0.22}, "emptiest_Rh_site_before_it_was_emptied": {"height_A": 1.27, "neighbours_A": {"Rh": [2.53, 2.65, 2.65, 2.65, 2.65, 2.66, 2.69, 2.69, 2.74, 2.74, 2.74]}, "next_atom_beyond_those_A": 3.69, "Voronoi_volume_A3": 14.1}, "nearest_atom_to_that_site_now_A": 2.4, "Cu_to_that_A": 2.72, "over_the_lowest_form_eV": {"r²SCAN": 0.1}}, {"form": "F", "Cu": {"height_A": 0.04, "neighbours_A": {"Rh": [2.66, 2.68, 2.68, 2.7, 2.72, 2.72, 2.72, 2.73, 2.74, 2.74, 2.78]}, "next_atom_beyond_those_A": 3.74, "Voronoi_volume_A3": 15.3, "from_the_nearest_Rh_site_A": 0.05, "Bader_charge_e": 0.22}, "emptiest_Rh_site_before_it_was_emptied": {"height_A": 2.33, "neighbours_A": {"Rh": [2.65, 2.65, 2.66, 2.69, 2.69, 2.7, 2.7, 2.7, 2.71, 2.71, 2.72, 2.72]}, "next_atom_beyond_those_A": 3.78, "Voronoi_volume_A3": 13.8}, "nearest_atom_to_that_site_now_A": 2.57, "Cu_to_that_A": 2.67, "over_the_lowest_form_eV": {"r²SCAN": 0.37}}, {"form": "G", "Cu": {"height_A": 2.29, "neighbours_A": {"Rh": [2.63, 2.63, 2.64, 2.65, 2.67, 2.69, 2.69, 2.7, 2.72, 2.72, 2.74]}, "next_atom_beyond_those_A": 3.72, "Voronoi_volume_A3": 14.8, "from_the_nearest_Rh_site_A": 0.05, "Bader_charge_e": 0.22}, "emptiest_Rh_site_before_it_was_emptied": {"height_A": 0.0, "neighbours_A": {"Rh": [2.69, 2.69, 2.72, 2.72, 2.72, 2.72, 2.74, 2.74, 2.74, 2.74, 2.74, 2.74]}, "next_atom_beyond_those_A": 3.84, "Voronoi_volume_A3": 14.5}, "nearest_atom_to_that_site_now_A": 2.66, "Cu_to_that_A": 2.68, "over_the_lowest_form_eV": {"r²SCAN": 0.4}}], "lowest_form_over_the_lowest_state_of_Cu_here_eV": {"r²SCAN": 1.53, "PBEsol": 1.72, "RPBE": 1.39}, "main_hops": [{"hop": 1, "between_forms": ["B", "B"], "atoms_that_move_A": [["Cu", 2.57]], "Cu_at_the_top": {"height_A": 1.03, "neighbours_A": {"Rh": [2.43, 2.46, 2.52, 2.56, 2.6, 2.82, 2.87, 3.02, 3.06]}, "next_atom_beyond_those_A": 3.5, "Voronoi_volume_A3": 16.6, "Bader_charge_e": 0.26}, "top_over_its_two_ends_eV": {"r²SCAN": [0.32, 0.32]}, "top_over_the_lowest_form_eV": {"r²SCAN": 0.33}}, {"hop": 2, "between_forms": ["A", "C"], "atoms_that_move_A": [["Rh", 2.6]], "Rh_at_the_top": {"height_A": 1.02, "neighbours_A": {"Rh": [2.46, 2.49, 2.54, 2.56, 2.67, 2.93, 2.95], "Cu": [2.68]}, "next_atom_beyond_those_A": 3.21, "Voronoi_volume_A3": 16.6, "Bader_charge_e": 0.03}, "top_over_its_two_ends_eV": {"r²SCAN": [0.89, 0.86]}, "top_over_the_lowest_form_eV": {"r²SCAN": 0.89}}, {"hop": 3, "between_forms": ["F", "G"], "atoms_that_move_A": [["Cu", 2.63]], "Cu_at_the_top": {"height_A": 1.16, "neighbours_A": {"Rh": [2.42, 2.43, 2.43, 2.44]}, "next_atom_beyond_those_A": 2.85, "Voronoi_volume_A3": 17.6, "Bader_charge_e": 0.27}, "top_over_its_two_ends_eV": {"r²SCAN": [0.86, 0.83]}, "top_over_the_lowest_form_eV": {"r²SCAN": 1.23}}, {"hop": 4, "between_forms": ["one that isn't listed", "G"], "atoms_that_move_A": [["Rh", 2.71]], "Rh_at_the_top": {"height_A": 0.72, "neighbours_A": {"Rh": [2.36, 2.47, 2.7, 2.84], "Cu": [2.42]}, "next_atom_beyond_those_A": 3.02, "Voronoi_volume_A3": 18.0, "Bader_charge_e": 0.06}, "top_over_the_lowest_form_eV": {"r²SCAN": 1.52}}, {"hop": 5, "between_forms": ["one that isn't listed", "B"], "atoms_that_move_A": [["Rh", 2.71]], "Rh_at_the_top": {"height_A": 0.76, "neighbours_A": {"Cu": [2.38], "Rh": [2.44, 2.46, 2.62, 2.74, 2.76, 2.76]}, "next_atom_beyond_those_A": 3.29, "Voronoi_volume_A3": 17.3, "Bader_charge_e": 0.02}, "top_over_the_lowest_form_eV": {"r²SCAN": 1.52}}, {"hop": 6, "between_forms": ["one that isn't listed", "B"], "atoms_that_move_A": [["Rh", 2.55]], "Rh_at_the_top": {"height_A": 1.65, "neighbours_A": {"Cu": [2.41], "Rh": [2.48, 2.48, 2.53, 2.75, 2.91]}, "next_atom_beyond_those_A": 3.08, "Voronoi_volume_A3": 17.2, "Bader_charge_e": 0.02}, "top_over_the_lowest_form_eV": {"r²SCAN": 1.53}}, {"hop": 7, "between_forms": ["E", "F"], "atoms_that_move_A": [["Rh", 2.59]], "Rh_at_the_top": {"height_A": 1.66, "neighbours_A": {"Cu": [2.44], "Rh": [2.47, 2.5, 2.55, 2.8, 2.83, 2.97, 2.98, 3.02]}, "next_atom_beyond_those_A": 3.35, "Voronoi_volume_A3": 16.8, "Bader_charge_e": -0.0}, "top_over_its_two_ends_eV": {"r²SCAN": [1.46, 1.18]}, "top_over_the_lowest_form_eV": {"r²SCAN": 1.56}}], "lowest_route_along_[1-10]": {"hops_in_a_repeat": 5, "repeat_A": {"[1-10]": 2.69, "[33-2]": 0.0}, "highest_hop": 2, "migration_barrier_eV": {"r²SCAN": 0.89, "PBEsol": 0.96, "RPBE": 0.84}}, "lowest_route_along_[33-2]": {"hops_in_a_repeat": 8, "repeat_A": {"[1-10]": 1.34, "[33-2]": 4.46}, "highest_hop": 7, "migration_barrier_eV": {"r²SCAN": 1.56, "PBEsol": 1.65, "RPBE": 1.47}}}, {"defect": "Cu as an interstitial, or on a site beside an interstitial Rh atom", "searched": {"PET-MAD": {"starts": 122, "forms": 20, "paths": 1076}, "r²SCAN": {"forms": 6, "paths": 7, "further_tops_looked_at": 34}}, "forms": [{"form": "A", "Cu": {"height_A": 0.0, "neighbours_A": {"Rh": [2.28, 2.28, 2.31, 2.31, 2.31, 2.31, 2.56, 2.57]}, "next_atom_beyond_those_A": 2.99, "Voronoi_volume_A3": 10.8, "from_the_nearest_Rh_site_A": 1.95, "Bader_charge_e": 0.11}, "over_the_lowest_form_eV": {"r²SCAN": 0.0}}, {"form": "B", "Cu": {"height_A": 0.0, "neighbours_A": {"Rh": [2.24, 2.38, 2.38, 2.49, 2.61, 2.61, 2.69, 2.7]}, "next_atom_beyond_those_A": 3.05, "Voronoi_volume_A3": 13.2, "from_the_nearest_Rh_site_A": 0.58, "Bader_charge_e": 0.2}, "Rh_atom_farthest_off_a_site": {"height_A": 0.0, "neighbours_A": {"Cu": [2.24], "Rh": [2.32, 2.37, 2.37, 2.47, 2.47, 2.56, 2.56]}, "next_atom_beyond_those_A": 3.29, "Voronoi_volume_A3": 11.7, "from_the_nearest_Rh_site_A": 1.67}, "Cu_to_that_A": 2.24, "host_atoms_well_off_their_sites": 1, "over_the_lowest_form_eV": {"r²SCAN": 0.94}}, {"form": "C", "Cu": {"height_A": 1.49, "neighbours_A": {"Rh": [2.28, 2.4, 2.44, 2.46, 2.6, 2.63, 2.63, 2.83, 2.89]}, "next_atom_beyond_those_A": 2.98, "Voronoi_volume_A3": 13.4, "from_the_nearest_Rh_site_A": 0.46, "Bader_charge_e": 0.22}, "Rh_atom_farthest_off_a_site": {"height_A": 0.12, "neighbours_A": {"Cu": [2.28], "Rh": [2.31, 2.35, 2.37, 2.43, 2.46, 2.57, 2.72, 2.82]}, "next_atom_beyond_those_A": 3.54, "Voronoi_volume_A3": 11.6, "from_the_nearest_Rh_site_A": 1.83}, "Cu_to_that_A": 2.28, "host_atoms_well_off_their_sites": 1, "over_the_lowest_form_eV": {"r²SCAN": 1.11}}], "lowest_form_over_the_lowest_state_of_Cu_here_eV": {"r²SCAN": 2.64, "PBEsol": 2.82, "RPBE": 2.54}, "main_hops": [{"hop": 1, "between_forms": ["C", "B"], "atoms_that_move_A": [["Cu", 2.38], ["Rh", 1.82], ["Rh", 1.69]], "Cu_at_the_top": {"height_A": 0.87, "neighbours_A": {"Rh": [2.22, 2.22, 2.33, 2.39, 2.57, 2.6, 2.66, 2.74]}, "next_atom_beyond_those_A": 2.96, "Voronoi_volume_A3": 12.4, "Bader_charge_e": 0.16}, "top_over_its_two_ends_eV": {"r²SCAN": [0.69, 0.86]}, "top_over_the_lowest_form_eV": {"r²SCAN": 1.8}}], "lowest_route_along_[1-10]": {"hops_in_a_repeat": 3, "repeat_A": {"[1-10]": 1.34, "[33-2]": 4.46}, "highest_hop": 1, "migration_barrier_eV": {"r²SCAN": 1.8, "PBEsol": 1.92, "RPBE": 1.61}}, "lowest_route_along_[33-2]": {"hops_in_a_repeat": 3, "repeat_A": {"[1-10]": 1.34, "[33-2]": 4.46}, "highest_hop": 1, "migration_barrier_eV": {"r²SCAN": 1.8, "PBEsol": 1.92, "RPBE": 1.61}}}], "result": {"in the perfect crystal": {"carried_in_r²SCAN_by": "Cu in place of Rh, with one Rh vacancy", "activation_energy_eV": {"r²SCAN": 3.44, "PBEsol": 3.78, "RPBE": 3.21}}, "along [1-10]": {"carried_in_r²SCAN_by": "Cu in place of Rh, with one Rh vacancy", "activation_energy_eV": {"r²SCAN": 2.42, "PBEsol": 2.68, "RPBE": 2.22}}, "along [33-2]": {"carried_in_r²SCAN_by": "Cu in place of Rh, with one Rh vacancy", "activation_energy_eV": {"r²SCAN": 3.09, "PBEsol": 3.37, "RPBE": 2.85}}, "segregation_energy_eV_negative_if_bound": {"r²SCAN": -0.13, "PBEsol": -0.15, "RPBE": -0.12}, "easiest_top_over_the_lowest_state_in_the_perfect_crystal_eV": {"r²SCAN": 2.29, "PBEsol": 2.54, "RPBE": 2.1}, "easiest_direction_less_the_perfect_crystal_eV": {"r²SCAN": -1.02, "PBEsol": -1.1, "RPBE": -0.99}, "agreement": "The methods agree on the sign. In r²SCAN, PBEsol and RPBE the activation energy is lower along the boundary. They span 0.11 eV, or 10% of the largest.", "with_the_segregation_energy_counted": {"about": "That difference plus the segregation energy is the change in the activation energy of the flux of Cu, while it's dilute and in equilibrium with the perfect crystal. A strongly bound one soon fills its sites, and then gains less.", "easiest_direction_less_the_perfect_crystal_eV": {"r²SCAN": -1.15, "PBEsol": -1.25, "RPBE": -1.11}, "agreement": "The methods agree on the sign. In r²SCAN, PBEsol and RPBE that flux has a lower activation energy along the boundary. They span 0.14 eV, or 11% of the largest."}, "log10_rates": {"about": "The common logarithm of (kT/h) exp(−E/kT), per second, with that activation energy as E. The prefactor is assumed, and entropies and correlation are left out, so it may be off by a few powers of ten.", "at_100_C": {"easiest direction": {"r²SCAN": -19.8, "PBEsol": -23.3, "RPBE": -17.1, "spread": 6.2}, "perfect crystal": {"r²SCAN": -33.6, "PBEsol": -38.2, "RPBE": -30.5, "spread": 7.7}}, "at_400_C": {"easiest direction": {"r²SCAN": -5.0, "PBEsol": -6.9, "RPBE": -3.5, "spread": 3.4}, "perfect crystal": {"r²SCAN": -12.6, "PBEsol": -15.2, "RPBE": -10.9, "spread": 4.3}}}}, "structures": {"of": "Cu in place of Rh, with one Rh vacancy, at the boundary, relaxed in r²SCAN", "cell_A": [[9.4061, 4.4566, 0.0], [0.0, 8.9132, 0.0], [0.0, 0.0, 27.7499]], "boundary_at_z_A": 13.87, "symbols": "Rh Rh Rh Rh Rh Rh Rh Rh Rh Rh Rh Rh Rh Rh Rh Rh Rh Rh Rh Rh Rh Rh Rh Rh Rh Rh Rh Rh Rh Rh Rh Rh Rh Rh Rh Rh Rh Rh Rh Rh Rh Rh Rh Rh Rh Rh Rh Rh Rh Rh Rh Rh Rh Rh Rh Rh Rh Rh Rh Rh Rh Rh Rh Rh Rh Rh Rh Rh Rh Rh Rh Rh Rh Rh Rh Rh Rh Rh Rh Rh Rh Rh Rh Rh Rh Rh Rh Rh Rh Rh Rh Rh Rh Rh Rh Rh Rh Rh Rh Rh Rh Rh Rh Rh Rh Rh Rh Rh Rh Rh Rh Rh Rh Rh Rh Rh Rh Rh Rh Rh Rh Rh Rh Rh Rh Rh Rh Rh Rh Rh Rh Rh Rh Rh Rh Rh Rh Rh Rh Rh Rh Rh Rh Rh Rh Rh Rh Rh Rh Rh Rh Rh Rh Rh Rh Rh Rh Rh Rh Rh Rh Rh Rh Rh Rh Rh Cu", "lowest_form_A": [[1.34, 3.24, 0.0], [2.69, 1.21, 1.27], [2.69, 1.21, 26.48], [2.69, 7.7, 0.0], [4.03, 5.67, 1.27], [4.03, 5.67, 26.48], [4.03, 12.15, 0.0], [5.38, 10.12, 1.27], [5.38, 10.12, 26.48], [5.38, 7.7, 0.0], [6.72, 5.67, 1.27], [6.72, 5.67, 26.48], [6.72, 12.15, 0.0], [8.06, 10.12, 1.27], [8.06, 10.12, 26.48], [8.06, 7.7, 0.0], [9.41, 5.67, 1.27], [9.41, 5.67, 26.48], [9.41, 12.15, 0.0], [10.75, 10.12, 1.27], [10.75, 10.12, 26.48], [2.69, 3.65, 2.33], [1.34, 1.63, 3.51], [1.34, 4.05, 4.65], [2.68, 2.03, 5.8], [1.34, 0.0, 6.95], [1.34, 2.44, 8.1], [2.68, 0.41, 9.24], [2.67, 2.84, 10.39], [1.34, 0.84, 11.58], [2.67, 1.25, 13.89], [1.34, 0.86, 16.16], [2.66, 2.84, 17.34], [2.68, 0.42, 18.51], [1.34, 2.44, 19.65], [1.34, 0.0, 20.8], [2.68, 2.03, 21.95], [1.34, 4.05, 23.1], [1.34, 1.63, 24.24], [2.69, 3.65, 25.42], [4.03, 8.11, 2.33], [2.69, 6.08, 3.51], [2.69, 8.51, 4.65], [4.03, 6.48, 5.8], [2.68, 4.46, 6.95], [2.69, 6.89, 8.09], [4.03, 4.86, 9.24], [4.03, 7.28, 10.38], [2.67, 5.26, 11.57], [2.69, 7.71, 12.62], [4.02, 5.66, 13.88], [2.7, 7.71, 15.14], [2.66, 5.25, 16.18], [4.02, 7.29, 17.37], [4.03, 4.86, 18.5], [2.69, 6.89, 19.66], [2.68, 4.46, 20.8], [4.03, 6.48, 21.95], [2.69, 8.51, 23.1], [2.69, 6.08, 24.24], [4.03, 8.1, 25.42], [5.37, 12.56, 2.33], [4.03, 10.54, 3.51], [4.03, 12.96, 4.65], [5.37, 10.94, 5.81], [4.03, 8.91, 6.94], [4.03, 11.35, 8.1], [5.37, 9.31, 9.25], [5.37, 11.75, 10.38], [4.02, 9.73, 11.56], [4.01, 12.16, 12.63], [5.37, 10.13, 13.88], [3.99, 12.16, 15.14], [4.01, 9.74, 16.19], [5.36, 11.75, 17.37], [5.37, 9.31, 18.5], [4.03, 11.35, 19.65], [4.03, 8.91, 20.81], [5.36, 10.94, 21.94], [4.03, 12.97, 23.1], [4.03, 10.54, 24.24], [5.37, 12.56, 25.42], [6.72, 8.11, 2.33], [5.38, 6.08, 3.51], [5.37, 8.51, 4.66], [6.72, 6.48, 5.81], [5.38, 4.46, 6.95], [5.37, 6.89, 8.09], [6.72, 4.86, 9.25], [6.72, 7.29, 10.38], [5.37, 5.26, 11.56], [5.38, 7.71, 12.61], [6.72, 5.68, 13.88], [5.38, 7.71, 15.14], [5.37, 5.27, 16.19], [6.73, 7.29, 17.37], [6.72, 4.86, 18.5], [5.38, 6.89, 19.65], [5.37, 4.46, 20.8], [6.72, 6.48, 21.94], [5.37, 8.51, 23.09], [5.38, 6.08, 24.24], [6.72, 8.11, 25.42], [8.06, 12.56, 2.33], [6.72, 10.54, 3.51], [6.72, 12.96, 4.66], [8.06, 10.94, 5.8], [6.72, 8.91, 6.95], [6.72, 11.34, 8.09], [8.06, 9.32, 9.24], [8.06, 11.74, 10.38], [6.72, 9.72, 11.56], [6.71, 12.16, 12.61], [8.07, 10.11, 13.88], [6.71, 12.17, 15.14], [6.72, 9.73, 16.19], [8.06, 11.74, 17.37], [8.06, 9.32, 18.5], [6.72, 11.34, 19.66], [6.72, 8.91, 20.8], [8.06, 10.94, 21.95], [6.72, 12.97, 23.09], [6.72, 10.54, 24.24], [8.06, 12.56, 25.42], [9.4, 8.11, 2.33], [8.06, 6.08, 3.51], [8.06, 8.51, 4.65], [9.4, 6.48, 5.8], [8.06, 4.46, 6.94], [8.07, 6.89, 8.1], [9.41, 4.87, 9.24], [9.42, 7.3, 10.39], [8.07, 5.28, 11.56], [8.08, 7.7, 12.63], [9.42, 5.7, 13.89], [8.1, 7.7, 15.14], [8.08, 5.29, 16.19], [9.43, 7.3, 17.34], [9.41, 4.87, 18.51], [8.07, 6.89, 19.65], [8.06, 4.46, 20.81], [9.4, 6.48, 21.95], [8.06, 8.51, 23.1], [8.06, 6.09, 24.24], [9.4, 8.11, 25.42], [10.75, 12.56, 2.33], [9.4, 10.54, 3.51], [9.4, 12.96, 4.65], [10.75, 10.94, 5.8], [9.41, 8.91, 6.95], [9.4, 11.34, 8.09], [10.75, 9.33, 9.26], [10.75, 11.75, 10.38], [9.42, 9.72, 11.57], [9.4, 12.16, 12.62], [10.75, 10.17, 13.88], [9.39, 12.17, 15.14], [9.43, 9.7, 16.18], [10.75, 11.76, 17.36], [10.75, 9.33, 18.48], [9.4, 11.35, 19.66], [9.41, 8.92, 20.8], [10.75, 10.94, 21.95], [9.4, 12.96, 23.1], [9.4, 10.54, 24.24], [10.75, 12.56, 25.42], [1.34, 3.28, 12.79]], "top_of_the_easiest_route_A": [[1.34, 3.24, 0.0], [2.69, 1.21, 1.27], [2.69, 1.21, 26.48], [2.69, 7.7, 0.0], [4.03, 5.67, 1.27], [4.03, 5.67, 26.48], [4.03, 12.15, 0.0], [5.38, 10.12, 1.27], [5.38, 10.12, 26.48], [5.38, 7.7, 0.0], [6.72, 5.67, 1.27], [6.72, 5.67, 26.48], [6.72, 12.15, 0.0], [8.06, 10.12, 1.27], [8.06, 10.12, 26.48], [8.06, 7.7, 0.0], [9.41, 5.67, 1.27], [9.41, 5.67, 26.48], [9.41, 12.15, 0.0], [10.75, 10.12, 1.27], [10.75, 10.12, 26.48], [2.69, 3.64, 2.33], [1.35, 1.62, 3.51], [1.35, 4.04, 4.66], [2.69, 2.01, 5.8], [1.35, -0.02, 6.95], [1.36, 2.41, 8.12], [2.69, 0.38, 9.24], [2.7, 2.8, 10.41], [1.35, 0.78, 11.57], [2.65, 1.11, 13.81], [1.34, 0.92, 16.15], [2.67, 2.89, 17.39], [2.67, 0.46, 18.51], [1.33, 2.47, 19.65], [1.34, 0.03, 20.81], [2.68, 2.04, 21.96], [1.34, 4.07, 23.1], [1.34, 1.64, 24.24], [2.68, 3.65, 25.42], [4.03, 8.1, 2.33], [2.69, 6.07, 3.51], [2.69, 8.49, 4.65], [4.04, 6.46, 5.8], [2.7, 4.43, 6.95], [2.7, 6.86, 8.09], [4.04, 4.83, 9.25], [4.04, 7.24, 10.38], [2.69, 5.2, 11.57], [2.7, 7.62, 12.62], [4.02, 5.62, 13.9], [2.67, 7.75, 15.14], [2.66, 5.38, 16.29], [4.02, 7.34, 17.37], [4.03, 4.9, 18.51], [2.68, 6.92, 19.66], [2.68, 4.48, 20.81], [4.02, 6.5, 21.95], [2.68, 8.52, 23.1], [2.68, 6.09, 24.24], [4.03, 8.11, 25.42], [5.38, 12.56, 2.33], [4.03, 10.53, 3.51], [4.04, 12.95, 4.65], [5.37, 10.92, 5.81], [4.04, 8.89, 6.95], [4.04, 11.32, 8.1], [5.38, 9.28, 9.24], [5.39, 11.71, 10.37], [4.04, 9.68, 11.55], [4.06, 12.1, 12.66], [5.38, 10.12, 13.87], [2.97, 12.3, 14.9], [4.0, 9.84, 16.14], [5.34, 11.78, 17.35], [5.36, 9.35, 18.5], [4.02, 11.38, 19.66], [4.02, 8.94, 20.81], [5.36, 10.96, 21.95], [4.03, 12.98, 23.1], [4.03, 10.55, 24.24], [5.37, 12.57, 25.42], [6.72, 8.1, 2.33], [5.38, 6.07, 3.51], [5.38, 8.49, 4.65], [6.73, 6.46, 5.81], [5.38, 4.43, 6.95], [5.39, 6.86, 8.09], [6.73, 4.82, 9.25], [6.73, 7.26, 10.38], [5.38, 5.23, 11.56], [5.39, 7.67, 12.61], [6.71, 5.65, 13.89], [5.36, 7.73, 15.14], [5.35, 5.26, 16.19], [6.7, 7.3, 17.37], [6.72, 4.88, 18.5], [5.37, 6.92, 19.66], [5.37, 4.48, 20.8], [6.72, 6.5, 21.94], [5.37, 8.52, 23.1], [5.37, 6.1, 24.24], [6.71, 8.11, 25.42], [8.06, 12.56, 2.33], [6.72, 10.53, 3.51], [6.72, 12.95, 4.65], [8.07, 10.92, 5.8], [6.73, 8.89, 6.95], [6.73, 11.31, 8.09], [8.07, 9.29, 9.24], [8.08, 11.71, 10.38], [6.73, 9.69, 11.56], [6.72, 12.13, 12.62], [8.08, 10.1, 13.88], [6.68, 12.17, 15.14], [6.69, 9.75, 16.19], [8.05, 11.77, 17.37], [8.04, 9.34, 18.5], [6.7, 11.38, 19.65], [6.7, 8.94, 20.8], [8.05, 10.96, 21.94], [6.71, 12.98, 23.1], [6.71, 10.55, 24.24], [8.06, 12.57, 25.42], [9.41, 8.1, 2.33], [8.06, 6.07, 3.51], [8.07, 8.49, 4.65], [9.41, 6.46, 5.8], [8.07, 4.43, 6.94], [8.08, 6.86, 8.1], [9.42, 4.84, 9.24], [9.43, 7.26, 10.4], [8.08, 5.24, 11.56], [8.08, 7.67, 12.63], [9.4, 5.68, 13.87], [8.08, 7.72, 15.15], [8.07, 5.3, 16.19], [9.42, 7.33, 17.35], [9.4, 4.91, 18.51], [8.06, 6.92, 19.65], [8.06, 4.48, 20.81], [9.4, 6.5, 21.95], [8.05, 8.53, 23.1], [8.06, 6.1, 24.24], [9.4, 8.11, 25.42], [10.75, 12.56, 2.33], [9.41, 10.53, 3.51], [9.41, 12.95, 4.65], [10.76, 10.92, 5.8], [9.42, 8.89, 6.95], [9.42, 11.32, 8.09], [10.76, 9.29, 9.26], [10.76, 11.71, 10.38], [9.43, 9.68, 11.58], [9.41, 12.12, 12.62], [10.77, 10.09, 13.92], [9.39, 12.18, 15.14], [9.4, 9.73, 16.2], [10.72, 11.82, 17.38], [10.72, 9.37, 18.51], [9.39, 11.38, 19.66], [9.39, 8.94, 20.8], [10.74, 10.96, 21.95], [9.4, 12.98, 23.1], [9.4, 10.55, 24.24], [10.74, 12.57, 25.42], [1.35, 3.22, 12.77]]}, "run_times": ["search for forms and paths on the learned potential PET-MAD, 27 runs (107 to 169 atoms): 3 to 3,302 s each on 8 vCPUs (AMD EPYC, Intel Xeon).", "search for forms and paths on the learned potential PET-MAD, 2 runs (167 to 169 atoms): 923 to 6,731 s each on 16 vCPUs (AMD EPYC).", "r²SCAN relaxations of forms, paths and saddles in the DFT code, 67 runs (167 to 169 atoms): 85 to 4,137 s each on 16 vCPUs (AMD EPYC, AMD EPYC 9755, Intel Xeon, Intel Xeon 6975P-C).", "r²SCAN single point, with a search for lower electronic states, in the DFT code, 14 runs (107 to 169 atoms): 35 to 81 s each on one H100.", "PBEsol stresses of the perfect crystal, for its lattice, in the DFT code (1 atoms): 6 s on 16 vCPUs (AMD EPYC).", "PBEsol single point, with a search for lower electronic states, in the DFT code, 10 runs (167 to 169 atoms): 29 to 57 s each on one H100.", "RPBE stresses of the perfect crystal, for its lattice, in the DFT code (1 atoms): 5 s on 16 vCPUs (AMD EPYC).", "RPBE single point, with a search for lower electronic states, in the DFT code, 9 runs (167 to 169 atoms): 33 to 43 s each on one H100.", "r²SCAN single point, with a search for lower electronic states, in the DFT code, 14 runs (167 atoms): 1,453 to 5,294 s each on 16 vCPUs (AMD EPYC, Intel Xeon, Intel Xeon 6975P-C).", "r²SCAN single point, with a search for lower electronic states, in the DFT code, 2 runs (108 to 168 atoms): 39 to 84 s each on one H200.", "RPBE single point, with a search for lower electronic states, in the DFT code (168 atoms): 39 s on one H200.", "r²SCAN relaxations of forms, paths and saddles in the DFT code, 6 runs (107 to 108 atoms): 240 to 725 s each on 8 vCPUs (AMD EPYC, Intel Xeon).", "PBEsol single point, with a search for lower electronic states, in the DFT code, 5 runs (107 to 108 atoms): 139 to 588 s each on 8 vCPUs (AMD EPYC, AMD EPYC 9755, Intel Xeon).", "RPBE single point, with a search for lower electronic states, in the DFT code, 5 runs (107 to 108 atoms): 259 to 729 s each on 8 vCPUs (AMD EPYC, AMD EPYC 9755, Intel Xeon)."]}